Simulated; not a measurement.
{"material": "Pm-3m NdZn(100) on I4mm Pb₂ZrTiO₆(110) [perovskite (100)]", "family": "metals on semiconductors and insulators", "design": {"substrate": "Pb2ZrTiO6", "film": "NdZn", "fit": 1}, "method": "One abrupt interface between two stoichiometric slabs in vacuum, at 0 K, with the film strained to the substrate. Indices are on the axes of each space group's standard setting. Each crystal was relaxed beforehand in r²SCAN+rVV10 in VASP. The learned potential PET-MAD ranked its faces and endings, and with D3 chose the arrangement, and but for magnetic metals and some other magnets set the film's thinning and inner displacements and each slab's far face, which DFT holds as they are. r²SCAN+rVV10 in our DFT code (PAW, 480 eV, dipole correction) relaxed up to 6 Å on each side of the interface, and the same atoms of each slab alone, for up to three pairs of endings. The values are those of the pair with the highest work of separation less the cost of its two cuts, which is the potential's less what the bare slabs gain in DFT. Band edges are those of the unstrained bulk crystals in HSE06, plus any spin–orbit shift, lined up by the atoms' potentials in each slab's middle, and followed to the interface along any field there. The spin–orbit shifts of Pb₂ZrTiO₆ are HSE06's own, on that build. They're how far the whole zone's edges move, against the mean potential, when the coupling is turned on.", "check_against_measurements": {"summary": "The barriers were compared with published measurements on 249 pairs, whatever face was measured and with a pair's two barriers related by its measured gap, and were 0.45 eV off for electrons and 0.53 for holes (root mean square), with the largest misses on wide gaps. Their differences between two substrates under one metal beat predicting none, though for electrons only narrowly without the gaps of over 5 eV, but those between two metals on one substrate didn't: they were 0.44 eV off against 0.38, though 70% of those measured at 0.2 eV or more had the right sign. The works were compared with those of 62 pairs, mostly from liquid drops on ceramics or glass and then raised by 28% (the median by which the solid metals' calculated surface energies exceed their liquids' measured surface tensions), and were 0.76 J/m² too high on average, most of all on nitrides, SiC and diamond, and their differences were worse than predicting none (1.04 against 0.54 J/m²). The dipole is unchecked. Where two metals' barriers were calculated to differ by 0.65 eV or more, the measured difference was typically a third of that, so a ranking of metals is the calculation's, and may not hold in real contacts. The 25 electron barriers that were calculated at 0.6 eV or less, with 1.5 eV or more for holes, were 0.5 eV too low on average. About a fifth of the library was added after this comparison: most of its magnets, ordered alloys and semimetals, every crystal of over 24 atoms, and those with Pr, Nd or a noble gas. Eleven electron barriers with those metals, seven of them Cr's, were then 0.77 eV off, or 0.43 without Cr on BN, which was 2.2 eV too low. Three more were stopped unfinished.", "properties": {"electron barrier": {"bar": "missed, with an error in a change of substrate of 0.63 eV, against a bar of 0.40 and 1.31 for predicting no change", "least_change_taken_as_resolved": "0.65 eV"}, "hole barrier": {"bar": "missed, with an error in a change of substrate of 0.80 eV, against a bar of 0.40 and 1.71 for predicting no change", "least_change_taken_as_resolved": "0.8 eV"}}, "failed": {"a barrier's change between two metals on one substrate": "an error of 0.44 eV, against a bar of 0.40 and 0.38 for predicting no change", "work of separation": "an error in a change of 1.04 J/m², against a bar of 0.45 and 0.54 for predicting no change"}}, "known_limit": "Against measurements of liquid metals on crystals with a gap, this method's works of separation did worse than predicting no change. They are those of ideal, clean faces, and can be many times the measured ones, above all on diamond, SiC and nitrides. Our DFT code often warns that a k-mesh, which is shifted off Γ, lacks the crystal's symmetry. For 107 bulk crystals with that warning, the HSE06 gaps were within 0.1 eV of VASP's. Its effect on the slabs is untested.", "warnings": ["The 4f electrons of Nd are held in the core, as for a trivalent atom, by pslibrary's PAW files with an added f projector that was set by agreement with VASP.", "Pb₂ZrTiO₆ is a small ordered cell, which stands for a crystal whose mixed atoms are usually disordered. Its gap and band edges may differ from a random one's by a few tenths of an eV.", "Nothing tests how far the two crystals would react in time, or whether this interface could be grown. Other faces, endings or oxygen contents can give very different values."], "caution": "Some of these results are doubtful; see the notes after them.", "substrate": {"formula": "Pb2ZrTiO6", "space_group": "I4mm", "lattice_lengths_A": [5.683, 5.683, 8.287], "face": "(110)", "cells_in_the_ending": 1, "outer_planes_before_relaxing": "ZrTiO₄, Pb₂O₂ at 2.0 Å", "on_the_relaxed_bare_face": "each element's outermost atom lies at a depth of 0.0 Å for O, 0.3 Å for Zr, 0.3 Å for Ti and 1.6 Å for Pb", "hse06_gap_eV": 3.11, "r2scan_rvv10_gap_without_spin_orbit_coupling_eV": 2.58, "spin_orbit_coupling_included": true, "bare_ionisation_energy_eV": 6.21, "bare_electron_affinity_eV": 3.1}, "film": {"formula": "NdZn", "space_group": "Pm-3m", "lattice_lengths_A": [3.652, 3.652, 3.652], "face": "(100)", "cells_in_the_ending": 1, "outer_planes_before_relaxing": "Nd, Zn at 1.8 Å", "on_the_relaxed_bare_face": "each element's outermost atom lies at a depth of 0.0 Å for Nd and 1.6 Å for Zn", "note": "The lattice lengths are the unstrained crystal's, and the bare levels the strained film's.", "bare_work_function_eV": 3.04}, "fit": "5 cells of NdZn(100) on 2 of Pb₂ZrTiO₆(110), with [02-1] along [1-10], in 66.6 Å² and 140 atoms; the film is strained by +1.5% and −1.6% in the plane and +0.1% along its normal", "values": {"electron_barrier_eV": null, "hole_barrier_eV": null, "work_of_separation_J_per_m2": 2.3, "shortest_distance_across_A": 2.49, "interface_dipole_eV": null}, "standard_errors": {"electron_barrier_eV": null, "hole_barrier_eV": null, "interface_dipole_eV": null}, "definitions": {"electron_barrier_eV": "The substrate's conduction edge less the Fermi level.", "hole_barrier_eV": "The Fermi level less the substrate's valence edge.", "work_of_separation_J_per_m2": "The energy to part the interface into two relaxed slabs, with the film still strained.", "shortest_distance_across_A": "The shortest distance between an atom of the substrate and one of the film.", "interface_dipole_eV": "How far joining raises the film's levels against the substrate's, from where a common vacuum level puts them.", "standard_errors": "Rough allowances for tied endings, a field in a slab, charge in r²SCAN's bands or a semimetal's gap on the k-mesh. They aren't statistical, and leave out the method's own error."}, "search": ["the learned potential PET-MAD, with D3's dispersion, relaxed 32 placings of 4 pairs of endings, and has a work of separation of 2.65 J/m² for this one", "Pb₂ZrTiO₆ ends, before relaxing and in one cell of its face, in ZrTiO₄, Pb₂O₂ at 2.0 Å", "NdZn ends, before relaxing and in one cell of its face, in Nd, Zn at 1.8 Å", "Pb₂ZrTiO₆'s indices are on its ordered cell's axes, and its (110) is the (100) face of its parent perovskite", "the potential has no spin, and was given La in place of Nd"], "other_endings": null, "bonding": "shortest distance across 2.49 Å (Nd–O, the film's atom first); contacts within 1.17 times their covalent radii and 0.7 Å of both atoms' shortest: Nd–O 24.0 per nm² at 2.49–2.64 Å, Zn–Ti 3.0 per nm² at 3.05–3.11 Å, Nd–Zr 1.5 per nm² at 3.96 Å", "structure": {"cell_A": [[5.595, 5.769, 0.0], [-5.949, 5.769, 0.0], [0.0, 0.0, 48.0]], "symbols": "O Pb Pb O Zr Ti O O O O O Pb Pb O Zr Ti O O O O O Pb Pb O Zr Ti O O O O O Pb Pb O Zr Ti O O O O O Pb Pb O Zr Ti O O O O O Pb Pb O Zr Ti O O O O O Pb Pb O Zr Ti O O O O O Pb Pb O Zr Ti O O O O O Pb Pb O Zr Ti O O O O O Pb Pb O Zr Ti O O O O Zn Nd Zn Nd Zn Nd Zn Nd Zn Nd Zn Nd Zn Nd Zn Nd Zn Nd Zn Nd Zn Nd Zn Nd Zn Nd Zn Nd Zn Nd Zn Nd Zn Nd Zn Nd Zn Nd Zn Nd", "substrate_atoms": 100, "positions_from_the_learned_potential_A": [[-1.15, 7.33, 7.29], [-1.85, 9.63, 7.39], [1.29, 1.42, 7.32], [1.71, 3.7, 7.42], [-1.45, 6.9, 9.29], [1.47, 4.09, 9.24], [-2.52, 8.63, 9.34], [-0.03, 5.16, 9.18], [2.82, 5.53, 9.21], [0.63, 2.26, 9.39], [1.75, 3.92, 11.26], [-4.52, 7.1, 11.4], [-1.76, 9.86, 11.35], [-1.23, 6.88, 11.38], [1.51, 4.14, 13.33], [-1.45, 7.01, 13.33], [0.11, 5.5, 13.33], [-2.77, 8.28, 13.33], [0.28, 2.45, 13.33], [3.16, 5.42, 13.33], [-1.26, 6.82, 15.29], [-1.7, 10.05, 15.34], [-4.5, 7.16, 15.34], [1.72, 3.93, 15.4], [-1.47, 7.02, 17.35], [1.52, 4.12, 17.35], [-2.87, 8.38, 17.35], [0.2, 5.4, 17.35], [3.07, 5.33, 17.35], [0.36, 2.53, 17.35], [1.72, 3.93, 19.3], [-4.5, 7.16, 19.36], [-1.7, 10.05, 19.36], [-1.26, 6.82, 19.42], [1.54, 4.11, 21.37], [-1.46, 7.02, 21.36], [0.1, 5.48, 21.51], [-2.79, 8.3, 21.42], [0.29, 2.44, 21.4], [3.13, 5.44, 21.44], [-1.33, 6.83, 23.36], [-1.57, 10.09, 23.21], [-4.4, 7.16, 23.24], [1.67, 3.85, 23.47], [-1.39, 6.95, 25.43], [1.56, 4.07, 25.42], [-2.9, 8.37, 25.66], [0.14, 5.42, 25.47], [2.97, 5.43, 25.56], [0.24, 2.63, 25.69], [-0.97, 1.56, 7.29], [-1.67, 3.86, 7.39], [1.12, 7.19, 7.32], [1.54, 9.47, 7.42], [4.32, 6.9, 9.29], [1.3, 9.86, 9.24], [-2.34, 2.86, 9.34], [-0.21, 10.93, 9.18], [-2.96, 5.53, 9.21], [0.45, 8.03, 9.39], [-4.03, 3.92, 11.26], [1.26, 7.1, 11.4], [-1.59, 4.09, 11.35], [-1.05, 1.11, 11.38], [1.33, 9.91, 13.33], [4.32, 7.01, 13.33], [-0.07, 11.27, 13.33], [3.0, 8.28, 13.33], [0.1, 8.22, 13.33], [-2.62, 5.42, 13.33], [4.51, 6.82, 15.29], [-1.53, 4.28, 15.34], [1.27, 7.16, 15.34], [1.54, 9.7, 15.4], [4.31, 7.02, 17.35], [1.34, 9.89, 17.35], [2.9, 8.38, 17.35], [0.03, 11.17, 17.35], [-2.7, 5.33, 17.35], [0.18, 8.3, 17.35], [1.54, 9.7, 19.3], [1.27, 7.16, 19.36], [-1.53, 4.28, 19.36], [4.51, 6.82, 19.42], [-4.23, 4.12, 21.37], [-1.28, 1.26, 21.35], [-0.1, 11.22, 21.46], [-2.61, 2.53, 21.42], [0.1, 8.21, 21.43], [-2.63, 5.44, 21.41], [-1.1, 1.08, 23.33], [-1.41, 4.32, 23.25], [1.27, 7.12, 23.24], [1.51, 9.73, 23.46], [-1.2, 1.19, 25.34], [-4.2, 4.08, 25.4], [-2.68, 2.66, 25.56], [-5.63, 5.47, 25.58], [-2.82, 5.45, 25.68], [0.07, 8.42, 25.54], [-4.0, 5.77, 40.71], [0.72, 2.3, 38.96], [-4.01, 5.77, 37.05], [0.71, 2.31, 35.14], [-4.01, 5.77, 33.31], [0.36, 2.5, 31.16], [-3.61, 5.92, 30.01], [-4.3, 6.93, 27.25], [-0.5, 4.61, 40.71], [-1.73, 6.92, 38.96], [-0.51, 4.62, 37.05], [-1.74, 6.93, 35.14], [-0.51, 4.62, 33.31], [-1.77, 6.96, 32.02], [1.5, 4.21, 28.54], [-0.49, 6.57, 29.37], [0.54, 8.07, 40.71], [-0.68, 10.38, 38.96], [0.54, 8.08, 37.05], [-0.69, 10.39, 35.14], [0.54, 8.08, 33.31], [-0.61, 10.5, 31.17], [1.24, 9.7, 28.61], [-1.5, 9.85, 27.16], [4.04, 6.92, 40.71], [-2.78, 3.46, 38.96], [4.04, 6.93, 37.05], [-2.78, 3.47, 35.14], [4.04, 6.93, 33.31], [-2.84, 3.18, 31.14], [4.23, 6.9, 28.86], [-1.32, 4.03, 27.19], [2.99, 3.46, 40.71], [1.77, 5.77, 38.96], [2.99, 3.47, 37.05], [1.76, 5.77, 35.14], [2.99, 3.47, 33.31], [2.05, 5.63, 31.24], [-2.86, 8.57, 29.79], [1.57, 6.99, 27.11]], "relaxed_positions_A": [[-1.15, 7.33, 7.29], [-1.85, 9.63, 7.39], [1.29, 1.42, 7.32], [1.71, 3.7, 7.42], [-1.45, 6.9, 9.29], [1.47, 4.09, 9.24], [-2.52, 8.63, 9.34], [-0.03, 5.16, 9.18], [2.82, 5.53, 9.21], [0.63, 2.26, 9.39], [1.75, 3.92, 11.26], [-4.52, 7.1, 11.4], [-1.76, 9.86, 11.35], [-1.23, 6.88, 11.38], [1.51, 4.14, 13.33], [-1.45, 7.01, 13.33], [0.11, 5.5, 13.33], [-2.77, 8.28, 13.33], [0.28, 2.45, 13.33], [3.16, 5.42, 13.33], [-1.26, 6.82, 15.29], [-1.7, 10.05, 15.34], [-4.5, 7.16, 15.34], [1.72, 3.93, 15.4], [-1.47, 7.02, 17.35], [1.52, 4.12, 17.35], [-2.87, 8.38, 17.35], [0.2, 5.4, 17.35], [3.07, 5.33, 17.35], [0.36, 2.53, 17.35], [1.72, 3.93, 19.3], [-4.5, 7.16, 19.36], [-1.7, 10.05, 19.36], [-1.26, 6.82, 19.42], [1.52, 4.12, 21.37], [-1.45, 7.0, 21.38], [0.1, 5.49, 21.47], [-2.8, 8.28, 21.42], [0.3, 2.44, 21.4], [3.15, 5.4, 21.43], [-1.36, 6.8, 23.38], [-1.67, 10.05, 23.24], [-4.39, 7.2, 23.25], [1.75, 3.83, 23.46], [-1.39, 6.97, 25.44], [1.57, 4.1, 25.49], [-2.89, 8.39, 25.7], [0.13, 5.41, 25.45], [3.02, 5.41, 25.52], [0.29, 2.62, 25.68], [-0.97, 1.56, 7.29], [-1.67, 3.86, 7.39], [1.12, 7.19, 7.32], [1.54, 9.47, 7.42], [4.32, 6.9, 9.29], [1.3, 9.86, 9.24], [-2.34, 2.86, 9.34], [-0.21, 10.93, 9.18], [-2.96, 5.53, 9.21], [0.45, 8.03, 9.39], [-4.03, 3.92, 11.26], [1.26, 7.1, 11.4], [-1.59, 4.09, 11.35], [-1.05, 1.11, 11.38], [1.33, 9.91, 13.33], [4.32, 7.01, 13.33], [-0.07, 11.27, 13.33], [3.0, 8.28, 13.33], [0.1, 8.22, 13.33], [-2.62, 5.42, 13.33], [4.51, 6.82, 15.29], [-1.53, 4.28, 15.34], [1.27, 7.16, 15.34], [1.54, 9.7, 15.4], [4.31, 7.02, 17.35], [1.34, 9.89, 17.35], [2.9, 8.38, 17.35], [0.03, 11.17, 17.35], [-2.7, 5.33, 17.35], [0.18, 8.3, 17.35], [1.54, 9.7, 19.3], [1.27, 7.16, 19.36], [-1.53, 4.28, 19.36], [4.51, 6.82, 19.42], [-4.25, 4.14, 21.38], [-1.26, 1.23, 21.38], [-0.09, 11.24, 21.42], [-2.63, 2.49, 21.44], [0.11, 8.22, 21.44], [-2.61, 5.39, 21.39], [-1.07, 1.03, 23.36], [-1.45, 4.3, 23.24], [1.35, 7.23, 23.22], [1.56, 9.7, 23.48], [-1.19, 1.21, 25.4], [-4.18, 4.11, 25.48], [-2.62, 2.71, 25.51], [-5.58, 5.49, 25.69], [-2.83, 5.5, 25.8], [0.05, 8.45, 25.53], [-3.98, 5.76, 40.54], [0.74, 2.29, 38.79], [-3.99, 5.76, 36.89], [0.73, 2.3, 34.97], [-3.99, 5.76, 33.14], [0.58, 2.42, 31.16], [-3.61, 5.87, 29.9], [-4.28, 7.0, 27.24], [-0.48, 4.6, 40.54], [-1.71, 6.91, 38.79], [-0.49, 4.61, 36.89], [-1.72, 6.92, 34.97], [-0.49, 4.61, 33.14], [-1.79, 6.95, 31.9], [1.43, 4.31, 28.53], [-0.59, 6.76, 29.31], [0.56, 8.06, 40.54], [-0.67, 10.37, 38.79], [0.56, 8.07, 36.89], [-0.67, 10.38, 34.97], [0.56, 8.07, 33.14], [-0.59, 10.38, 31.1], [1.31, 9.58, 28.58], [-1.49, 9.86, 27.15], [4.06, 6.91, 40.54], [-2.76, 3.45, 38.79], [4.06, 6.92, 36.89], [-2.77, 3.46, 34.97], [4.06, 6.92, 33.14], [-2.67, 3.32, 31.16], [4.18, 6.93, 28.88], [-1.29, 4.05, 27.15], [3.01, 3.45, 40.54], [1.79, 5.76, 38.79], [3.01, 3.45, 36.89], [1.78, 5.76, 34.97], [3.01, 3.46, 33.14], [1.99, 5.71, 31.21], [-2.84, 8.68, 29.69], [1.6, 6.97, 26.94]], "largest_force_eV_per_A": 0.056}, "notes_on_the_results": {"warnings": ["The Fermi level has reached r²SCAN's own conduction band, whose carriers hold it back, so the barriers are less sure. The edges are read just behind the relaxed atoms.", "The joined cell has rearranged, moving an atom of Zn in NdZn by 2.2 Å, and another search could end elsewhere.", "The comparison with measurements had no search of the whole zone, and took every spin–orbit shift from r²SCAN, so it doesn't test how the edges of Pb₂ZrTiO₆ are found here."], "why_null": "Values of electron_barrier_eV, hole_barrier_eV, interface_dipole_eV and other_endings that aren't known to be sound are left out."}, "run_times": ["structure search with the learned potential PET-MAD and D3 (140 atoms): 686 s on 16 vCPUs (AMD EPYC).", "r²SCAN+rVV10 potentials and edges of a bulk crystal in our DFT code (10 atoms): 7 s on 16 vCPUs (AMD EPYC).", "HSE06 band edges of a bulk crystal in our DFT code (10 atoms): 39 s on 16 vCPUs (Intel Xeon).", "r²SCAN+rVV10 relaxation of a slab in our DFT code, 6 runs (40 to 140 atoms): 70 to 1,020 s each on 16 vCPUs (Intel Xeon).", "r²SCAN+rVV10 single point of a slab in our DFT code, 5 runs (40 to 140 atoms): 99 to 493 s each on 16 vCPUs (Intel Xeon).", "r²SCAN+rVV10 relaxation of a slab in our DFT code, 2 runs (140 atoms): 3,607 to 4,076 s each on 16 vCPUs (Intel Xeon).", "r²SCAN+rVV10 single point of a slab in our DFT code, 2 runs (40 to 140 atoms): 207 to 3,446 s each on 16 vCPUs (Intel Xeon).", "HSE06 band edges of Pb₂ZrTiO₆, at listed points and over the zone, in our DFT code (10 atoms): 21 s on 16 vCPUs (AMD EPYC).", "HSE06 band edges of Pb₂ZrTiO₆ over the zone, without and with spin–orbit coupling, each started from r²SCAN, in our DFT code (10 atoms): 351 s on 16 vCPUs (Intel Xeon)."]}